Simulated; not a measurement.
{"series": "Core-level shifts of Si in monoclinic ZrO₂", "what_changes": "its site, its partner and the charge", "about": "These values are gathered from the members' own records, and the series may have further members that aren't given here. A pair of members is compared in the methods that have both. The methods disagree on it if two put it in opposite orders, each by more than any stated margin, and it's otherwise too close to tell if one is within that margin. Signs are counted likewise. A percentage is null where the mean size is within the margin. Agreement between methods doesn't show that they're right.", "quantities": [{"quantity": "its Si 2p shift, against the line of Si_Zr(0) in the same crystal, in eV", "methods_and_checks": ["Each is a ΔSCF shift in VASP, with a whole core hole, on r²SCAN's structure in a cell of 144 sites, and is positive for a higher binding energy. A small v is a vacancy. This method missed its lab check: r²SCAN's shifts of hosts' atoms were a mean 56% off those measured for the same bonds at surfaces, at interfaces and in films, mostly too large at charged defects and too small at neutral ones, and its shifts of guests were 89% off. That of Si–H in silicon had the wrong sign, and no metal's line was checked. In our tests on a few gas molecules, the frozen core of this PAW file for Si made Si 2p shifts about 10% larger than all-electron ΔSCF's in PySCF with bonds to F or Cl, and about 20% with bonds to O."], "members": [{"member": "Al_Zr–Si_Zr(-1)", "note": "The Si has 4 O at 1.65 to 1.67 Å.", "r²SCAN": -0.64, "HSE06": -0.69, "PBEsol": -0.6}, {"member": "C_O–Si_Zr(+2)", "note": "The Si has 4 O at 1.72 to 1.86 Å and 1 C at 1.85 Å. The empty site of O is of kind 2 of 2, which has 3 Zr at 2.05 to 2.16 Å in the perfect crystal.", "r²SCAN": -0.34, "HSE06": -0.35, "PBEsol": -0.28}, {"member": "C_O–Si_Zr(-2)", "note": "The Si has 3 O at 1.67 to 1.71 Å and 1 C at 1.81 Å. The site of O that holds C is of kind 1 of 2, which has 4 Zr at 2.15 to 2.27 Å in the perfect crystal.", "r²SCAN": -1.77, "HSE06": -1.82, "PBEsol": -1.62}, {"member": "Ca_Zr–Si_Zr(-2)", "note": "The Si has 4 O at 1.62 to 1.70 Å.", "r²SCAN": -0.66, "HSE06": -0.72, "PBEsol": -0.62}, {"member": "Cl_O–Si_Zr(+1)", "note": "The Si has 5 O at 1.71 to 1.86 Å and 1 Cl at 2.32 Å. The site of O that holds Cl is of kind 2 of 2, which has 3 Zr at 2.05 to 2.16 Å in the perfect crystal.", "r²SCAN": 0.36, "HSE06": 0.34, "PBEsol": 0.34}, {"member": "Cl_O–Si_Zr(-1)", "note": "The Si has 3 O at 1.68 to 1.78 Å. The site of O that holds Cl is of kind 2 of 2, which has 3 Zr at 2.05 to 2.16 Å in the perfect crystal.", "r²SCAN": -1.94, "HSE06": -1.93, "PBEsol": -1.69}, {"member": "F_O–Si_Zr(+1)", "note": "The Si has 5 O at 1.71 to 1.83 Å. The site of O that holds F is of kind 2 of 2, which has 3 Zr at 2.05 to 2.16 Å in the perfect crystal.", "r²SCAN": 0.41, "HSE06": 0.4, "PBEsol": 0.39}, {"member": "F_O–Si_Zr(-1)", "note": "The Si has 3 O at 1.74 to 1.79 Å. The site of O that holds F is of kind 1 of 2, which has 4 Zr at 2.15 to 2.27 Å in the perfect crystal.", "r²SCAN": -3.07, "HSE06": -3.15, "PBEsol": -2.69}, {"member": "Ga_Zr–Si_Zr(-1)", "note": "The Si has 4 O at 1.65 to 1.68 Å.", "r²SCAN": -0.57, "HSE06": -0.61, "PBEsol": -0.54}, {"member": "Ge_Zr–Si_Zr(-2)", "note": "The Si has 4 O at 1.62 to 1.69 Å.", "r²SCAN": -0.76, "HSE06": -0.79, "PBEsol": -0.72}, {"member": "Ge_Zr–Si_Zr(0)", "note": "The Si has 4 O at 1.65 to 1.71 Å.", "r²SCAN": -0.19, "HSE06": -0.22, "PBEsol": -0.17}, {"member": "Hf_Zr–Si_Zr(0)", "note": "The Si has 4 O at 1.64 to 1.71 Å.", "r²SCAN": 0.03, "HSE06": 0.03, "PBEsol": 0.03}, {"member": "La_Zr–Si_Zr(-1)", "note": "The Si has 4 O at 1.63 to 1.69 Å.", "r²SCAN": -0.37, "HSE06": -0.41, "PBEsol": -0.34}, {"member": "Mg_Zr–Si_Zr(-2)", "note": "The Si has 4 O at 1.64 to 1.73 Å and 1 Mg at 2.87 Å.", "r²SCAN": -0.66, "HSE06": -0.7, "PBEsol": -0.62}, {"member": "N_O–Si_Zr(+3)", "note": "The Si has 4 O at 1.71 to 1.80 Å and 1 N at 1.82 Å. The empty site of O is of kind 2 of 2, which has 3 Zr at 2.05 to 2.16 Å in the perfect crystal.", "r²SCAN": 0.6, "HSE06": 0.6, "PBEsol": 0.58}, {"member": "N_O–Si_Zr(-1)", "note": "The Si has 3 O at 1.66 to 1.69 Å and 1 N at 1.75 Å. The site of O that holds N is of kind 1 of 2, which has 4 Zr at 2.15 to 2.27 Å in the perfect crystal.", "r²SCAN": -0.89, "HSE06": -0.92, "PBEsol": -0.82}, {"member": "Nb_Zr–Si_Zr(+1)", "note": "The Si has 4 O at 1.64 to 1.71 Å.", "r²SCAN": 0.03, "HSE06": 0.01, "PBEsol": 0.04}, {"member": "Sc_Zr–Si_Zr(-1)", "note": "The Si has 4 O at 1.64 to 1.72 Å.", "r²SCAN": -0.33, "HSE06": -0.35, "PBEsol": -0.31}, {"member": "Si_Zr–F_i(-1)", "note": "The Si has 1 F at 1.54 Å, 3 O at 1.60 to 1.63 Å and 1 Zr at 2.83 Å.", "r²SCAN": -0.36, "HSE06": -0.42, "PBEsol": -0.36}, {"member": "Si_Zr–H_i(+1)", "note": "The Si has 4 O at 1.62 to 1.69 Å.", "r²SCAN": -0.1, "HSE06": -0.12, "PBEsol": -0.09}, {"member": "Si_Zr–H_i(-1)", "note": "The Si has 1 H at 1.40 Å and 3 O at 1.63 to 1.66 Å.", "r²SCAN": -1.57, "HSE06": -1.63, "PBEsol": -1.47}, {"member": "Si_Zr–O_i(-2)", "note": "The Si has 4 O at 1.63 to 1.68 Å. The empty site of O is of kind 2 of 2, which has 3 Zr at 2.05 to 2.16 Å in the perfect crystal.", "r²SCAN": -0.5, "HSE06": -0.53, "PBEsol": -0.47}, {"member": "Si_Zr–O_i(0)", "note": "The Si has 5 O at 1.66 to 1.80 Å.", "r²SCAN": 0.05, "HSE06": 0.03, "PBEsol": 0.03}, {"member": "Si_Zr–Si_Zr(0), its first Si", "note": "The Si has 4 O at 1.65 to 1.67 Å.", "r²SCAN": -0.55, "HSE06": -0.6, "PBEsol": -0.51}, {"member": "Si_Zr–Si_Zr(0), its second Si", "note": "The Si has 6 O at 1.76 to 1.88 Å.", "r²SCAN": 0.19, "HSE06": 0.16, "PBEsol": 0.17}, {"member": "Si_Zr–Sr_Zr(-2)", "note": "The Si has 4 O at 1.61 to 1.69 Å.", "r²SCAN": -0.67, "HSE06": -0.7, "PBEsol": -0.64}, {"member": "Si_Zr–Ta_Zr(+1)", "note": "The Si has 4 O at 1.64 to 1.71 Å.", "r²SCAN": 0.03, "HSE06": 0.01, "PBEsol": 0.05}, {"member": "Si_Zr–Ta_Zr(-1)", "note": "The Si has 3 O at 1.74 to 1.79 Å.", "r²SCAN": -3.13, "HSE06": -3.25, "PBEsol": -2.72}, {"member": "Si_Zr–Ti_Zr(0)", "note": "The Si has 4 O at 1.64 to 1.71 Å and 1 Ti at 2.87 Å.", "r²SCAN": -0.09, "HSE06": -0.09, "PBEsol": -0.08}, {"member": "Si_Zr–Y_Zr(-1)", "note": "The Si has 4 O at 1.64 to 1.70 Å.", "r²SCAN": -0.31, "HSE06": -0.33, "PBEsol": -0.3}, {"member": "Si_Zr–v_O(+2)", "note": "The Si has 4 O at 1.66 to 1.70 Å. The empty site of O is of kind 1 of 2, which has 4 Zr at 2.15 to 2.27 Å in the perfect crystal. The empty site of O is of kind 2 of 2, which has 3 Zr at 2.05 to 2.16 Å in the perfect crystal.", "r²SCAN": 0.2, "HSE06": 0.17, "PBEsol": 0.2}, {"member": "Si_Zr–v_O(0)", "note": "The Si has 3 O at 1.69 to 1.80 Å. The empty site of O is of kind 2 of 2, which has 3 Zr at 2.05 to 2.16 Å in the perfect crystal.", "r²SCAN": -1.82, "HSE06": -1.84, "PBEsol": -1.57}], "agreement": {"margin": 0.1, "all methods": {"on_each_member's_sign": {"agree": 26, "disagree": 0, "too_close_to_tell": 6}, "on_each_pair's_order": {"agree": 447, "disagree": 0, "too_close_to_tell": 49}}, "HSE06 against r²SCAN": {"on_each_member's_sign": {"agree": 26, "disagree": 0, "too_close_to_tell": 6}, "on_each_pair's_order": {"agree": 450, "disagree": 0, "too_close_to_tell": 46}, "mean_difference": -0.0322, "mean_absolute_difference_as_percent_of_the_mean_size": 4.5, "mean_absolute_difference_in_changes_between_members_as_percent_of_their_mean_size": 2.9}, "PBEsol against r²SCAN": {"on_each_member's_sign": {"agree": 26, "disagree": 0, "too_close_to_tell": 6}, "on_each_pair's_order": {"agree": 453, "disagree": 0, "too_close_to_tell": 43}, "mean_difference": 0.0622, "mean_absolute_difference_as_percent_of_the_mean_size": 9.4, "mean_absolute_difference_in_changes_between_members_as_percent_of_their_mean_size": 10.4}}}]}